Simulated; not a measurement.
{"series": "Ordered monolayers: R–SO₃H → RSO₃* + H*; bare α-Al₂O₃(1-102); 4.11 molecules per nm²", "what_changes": "the tail", "about": "These values are gathered from the members' own records, and the series may have further members that aren't given here. A pair of members is compared in the methods that have both. The methods disagree on it if two put it in opposite orders, each by more than any stated margin, and it's otherwise too close to tell if one is within that margin. Signs are counted likewise. A percentage is null where the mean size is within the margin. Agreement between methods doesn't show that they're right.", "quantities": [{"quantity": "the energy of the equation, per molecule, in eV", "methods_and_checks": ["Plane-wave PAW DFT in VASP 6.6.1, at 0 K with no vibrations. rev-vdW-DF2 relaxed the structures, and r²SCAN+rVV10, optB88-vdW and BEEF-vdW are single points on those. These calculations missed our marks against measured monolayers, as their changes of work function are off by 69 to 87%, mostly too negative, and their energies are unchecked. A second, harder search of 55 random layers found a packing over 0.1 eV lower for 3 of them, by up to 0.3 eV (16%). It moved their changes of work function, which depend strongly on the packing, by about 0.14 eV (12%) on average, and by up to 1.6 eV."], "members": [{"member": "R = butyl", "rev-vdW-DF2": -3.63, "r²SCAN+rVV10": -3.98, "optB88-vdW": -3.94, "BEEF-vdW": -3.2}, {"member": "R = phenyl", "rev-vdW-DF2": -3.62, "r²SCAN+rVV10": -3.98, "optB88-vdW": -3.94, "BEEF-vdW": -3.1}, {"member": "R = octyl", "rev-vdW-DF2": -3.98, "r²SCAN+rVV10": -4.32, "optB88-vdW": -4.43, "BEEF-vdW": -3.48}, {"member": "R = dodecyl", "rev-vdW-DF2": -4.3, "r²SCAN+rVV10": -4.64, "optB88-vdW": -4.88, "BEEF-vdW": -3.76}, {"member": "R = octadecyl", "rev-vdW-DF2": -4.77, "r²SCAN+rVV10": -5.16, "optB88-vdW": -5.57, "BEEF-vdW": -3.95}], "agreement": {"margin": 0.1, "all methods": {"on_each_member's_sign": {"agree": 5, "disagree": 0}, "on_each_pair's_order": {"agree": 9, "disagree": 0, "too_close_to_tell": 1}}, "r²SCAN+rVV10 against rev-vdW-DF2": {"on_each_member's_sign": {"agree": 5, "disagree": 0}, "on_each_pair's_order": {"agree": 9, "disagree": 0, "too_close_to_tell": 1}, "mean_difference": -0.356, "mean_absolute_difference_as_percent_of_the_mean_size": 8.8, "mean_absolute_difference_in_changes_between_members_as_percent_of_their_mean_size": 4.0}, "optB88-vdW against rev-vdW-DF2": {"on_each_member's_sign": {"agree": 5, "disagree": 0}, "on_each_pair's_order": {"agree": 9, "disagree": 0, "too_close_to_tell": 1}, "mean_difference": -0.492, "mean_absolute_difference_as_percent_of_the_mean_size": 12.1, "mean_absolute_difference_in_changes_between_members_as_percent_of_their_mean_size": 41.8}, "BEEF-vdW against rev-vdW-DF2": {"on_each_member's_sign": {"agree": 5, "disagree": 0}, "on_each_pair's_order": {"agree": 9, "disagree": 0, "too_close_to_tell": 1}, "mean_difference": 0.562, "mean_absolute_difference_as_percent_of_the_mean_size": 13.8, "mean_absolute_difference_in_changes_between_members_as_percent_of_their_mean_size": 27.6}}}, {"quantity": "the change of work function, in eV", "methods_and_checks": ["Plane-wave PAW DFT in VASP 6.6.1, at 0 K with no vibrations. rev-vdW-DF2 relaxed the structures, and r²SCAN+rVV10, optB88-vdW and BEEF-vdW are single points on those. These calculations missed our marks against measured monolayers, as their changes of work function are off by 69 to 87%, mostly too negative, and their energies are unchecked. A second, harder search of 55 random layers found a packing over 0.1 eV lower for 3 of them, by up to 0.3 eV (16%). It moved their changes of work function, which depend strongly on the packing, by about 0.14 eV (12%) on average, and by up to 1.6 eV."], "members": [{"member": "R = butyl", "rev-vdW-DF2": -1.16, "r²SCAN+rVV10": -1.11, "optB88-vdW": -1.16, "BEEF-vdW": -1.06}, {"member": "R = phenyl", "rev-vdW-DF2": -1.9, "r²SCAN+rVV10": -1.86, "optB88-vdW": -1.91, "BEEF-vdW": -1.8}, {"member": "R = octyl", "rev-vdW-DF2": -1.05, "r²SCAN+rVV10": -1.0, "optB88-vdW": -1.05, "BEEF-vdW": -0.95}, {"member": "R = dodecyl", "rev-vdW-DF2": -1.05, "r²SCAN+rVV10": -1.0, "optB88-vdW": -1.05, "BEEF-vdW": -0.95}, {"member": "R = octadecyl", "rev-vdW-DF2": -1.16, "r²SCAN+rVV10": -1.1, "optB88-vdW": -1.15, "BEEF-vdW": -1.06}], "agreement": {"margin": 0.3, "all methods": {"on_each_member's_sign": {"agree": 5, "disagree": 0}, "on_each_pair's_order": {"agree": 4, "disagree": 0, "too_close_to_tell": 6}}, "r²SCAN+rVV10 against rev-vdW-DF2": {"on_each_member's_sign": {"agree": 5, "disagree": 0}, "on_each_pair's_order": {"agree": 4, "disagree": 0, "too_close_to_tell": 6}, "mean_difference": 0.05, "mean_absolute_difference_as_percent_of_the_mean_size": 4.0, "mean_absolute_difference_in_changes_between_members_as_percent_of_their_mean_size": 2.2}, "optB88-vdW against rev-vdW-DF2": {"on_each_member's_sign": {"agree": 5, "disagree": 0}, "on_each_pair's_order": {"agree": 4, "disagree": 0, "too_close_to_tell": 6}, "mean_difference": 0.0, "mean_absolute_difference_as_percent_of_the_mean_size": 0.3, "mean_absolute_difference_in_changes_between_members_as_percent_of_their_mean_size": 2.2}, "BEEF-vdW against rev-vdW-DF2": {"on_each_member's_sign": {"agree": 5, "disagree": 0}, "on_each_pair's_order": {"agree": 4, "disagree": 0, "too_close_to_tell": 6}, "mean_difference": 0.1, "mean_absolute_difference_as_percent_of_the_mean_size": 7.9, "mean_absolute_difference_in_changes_between_members_as_percent_of_their_mean_size": 0.0}}}]}